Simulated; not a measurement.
{"film": "amorphous In–Zn oxide (In:Zn = 1:5)", "defect": "one Cl in place of an O", "series": "Cl atoms in place of O in amorphous In–Zn oxide (In:Zn = 1:5), from site to site", "method": "Plane-wave PAW DFT in our DFT code, at the one k-point (¼, ¼, ¼) and at the film's own fixed lattice. r²SCAN found the structures, with the middle of a smooth cutoff at 330 eV in the searches and then at 540 eV. HSE06, DD-PBE0 and HISS are single points at those structures, at 510 eV. DD-PBE0 has 1/ε∞ = 0.253 of exact exchange, by the film's calculated ε∞, and HISS is a double range-separated hybrid. An even number of electrons was relaxed without spin, and then tested for a lower magnetic state in r²SCAN, but not in the hybrids. \"HSE06, relaxed\" is no single point, but has each structure converged again in HSE06. At each charge DFT relaxed starting structures about the site. Where a first round of those gave a form of the wanted sort, with an even number of electrons, a learned potential proposed more. The lowest form of that sort was taken, which needn't be the lowest in the cell. Where hops were searched, it then settled, step by step, into any lower minimum that it reaches with its charge kept, either over less than 0.2 eV or, if that minimum is no hop away, by a way no higher than its lowest hop. The film wasn't annealed about it. At +1 it's the ion Cl⁻ at the chosen O's site, or within 2.5 Å of it. At −1, r²SCAN searched for a form that traps two further electrons on metals, of which one lies within 4.2 Å of that site or of the ion. Where there is none, or the level (+1/−1) lies over the conduction edge, it's a shallow donor as far as this search shows, and any such trap is at most metastable. Its starts had the ion at or beside its site, so that form and level are for an ion that has had no time to diffuse away. Parting into a neutral vacancy and a distant ion is often lower, and is estimated apart, where both were calculated. That adds the vacancy's formation energy to that of the added ion that is its cell's lowest in r²SCAN, with no interaction or barrier. Charge 0 wasn't searched, since all three traps of one electron that we tested gave it to the band in a larger cell. A hop moves the defect by over 1.5 Å, or changes which anions are bonded to each other. It keeps its charge all the way, and in r²SCAN has a barrier back of at least 0.15 eV. Ways on which the charge leaves for a band weren't aimed at, and don't count. A move of under 2.5 Å counts only if the ion both loses a metal and gains one. Changing places with an O was hardly searched. A hop may only cross the void that it's in, and leaving that can take several times as much, so the lowest doesn't show how mobile it is. Its hops were aimed at places between the film's atoms. Most leave its own site vacant, though an O may move in. Those by way of a second vacancy, which may be far lower, weren't searched. A hop's barrier is r²SCAN's highest saddle over the start, with no zero-point energy or correction for images. Where it has several, those within 0.1 eV of that one were tested too, and some lower ones, as where its prefactor is large. Its rate adds the waiting time over any of them that lengthens the wait by a quarter or more in some method. An untested one may still be the slowest. A rate is along that one way, and counts no time in any minimum but the start. A hop's end may fall further. A single hop may be undone, so these aren't the activation energies of diffusion. Climbing-image nudged elastic bands (NEBs) ran towards the likeliest neighbouring minima. A saddle was sought at each hump, and any that converged was relaxed down both sides, until saddles, or NEBs with no hump, joined the two ends, or a few rounds had run. The lowest hops found are given, with each sort of end in turn. Rates are from harmonic transition-state theory with quantum modes and no thermal expansion, times Skodje and Truhlar's tunnelling factor for a parabolic barrier. A prefactor is one saddle's rate divided by exp(−barrier/kT), so it includes the zero-point energy, which the barrier leaves out. Every method's rate has r²SCAN's prefactor, in which any other mode within 15 cm⁻¹ of zero counts as 15. The modes are the whole cell's, at the lower cutoff. Structures and charges are r²SCAN's. A way that was still unjoined after a few rounds of NEBs was dropped, unless those put it under every joined hop, in which case more were run. In, Ga and Zn count as bonded to O, F or N within 2.65, 2.35 and 2.5 Å, and to Cl within 0.35 more. Two anions are bonded within 2.1 Å, or 2.3 with Cl. A metal's count of O leaves out an added O₂. Its bond to O is broken or made if it passes that length by 0.15 Å on both sides.", "film's_making": "The film is modelled by 6 cubic, periodic and stoichiometric cells of 150 atoms, with no surface and no hydrogen of their own. A learned potential cooled each from a melt, at 30 K/ps from 1,900 to 700 K, at no pressure. Most compositions were cooled more slowly, but those like this one then tend to crystallise. 2 more of this film's cells were dropped for beginning to crystallise. r²SCAN relaxed the cells to zero pressure, though a cube keeps a shear stress of about 1 GPa, and aged them: it put a vacancy (neutral, and +2) or a proton at each O, or a hydride beside each metal atom, relaxed, undid that and relaxed again, and kept any form that was over 0.04 eV lower with no O–O or metal–metal bond. A wider search can still find lower ones. A sputtered or ALD film isn't made so, and its structure may differ.", "known_errors": "At 14 sites of seven such defects in two compositions, r²SCAN's search was repeated with about twice the starts and paths. Two, of F and Cl in an O's place, found lower starts and hadn't ended. Of the others' 14 lowest barriers, eight stayed within 0.05 eV, and six fell, by 3 to 23%, so a lower hop is often missed. Converged again in cells four times as large, in r²SCAN at the lower cutoff, 13 barriers moved by 0.06 eV (root mean square; 4% of their mean), and one of them by about 20%. Another, which moves 26 atoms, didn't converge there. At the same structures, 94 r²SCAN barriers, none of them O₂'s, differed in VASP by 0.05 eV (root mean square; 4% of their mean), and the oxide ion's by 9%. Against the RPA at the same structures, 131 barriers of F, Cl, N₂ and the oxide ion differed by 8% in r²SCAN, 4% in HSE06, 5% in DD-PBE0 and 14% in HISS (root mean squares, over their mean of 1.3 eV). These defects' prefactors weren't tested, and nor was the harmonic approximation.", "lab_check": "We know of no measured barrier or rate that is surely this defect's, so these values are unchecked.", "cell": {"atoms": "In12 Zn60 O78", "side_Å": 12.24, "film's_density_g/cm³": 5.92}, "site": "cell 2, site 143 (InZn3), an O that was chosen at random, apart from its cell's others", "charges": [{"charge": "+1", "start": {"it_is": "a chloride ion", "its_anions": [{"atom": "Cl", "its_metals_(and_how_many_O_each_has)": "Zn at 2.39 Å (3 O), Zn at 2.42 Å (3 O), Zn at 2.44 Å (3 O), In at 2.72 Å (4 O)", "Bader_charge_e": -0.66}]}, "search": "18 relaxations at neighbouring places, 20 NEBs and 18 saddles, some of which may be the same", "hops": [{"hop": "Cl changes places with an O", "its_move_Å": 3.03, "its_metals": {"kept": "In", "lost": "Zn3", "gained": "Zn3"}, "from_its_site_at_the_start_and_the_end_Å": [0.2, 2.9], "an_O_ends_within_1_Å_of_where_it_was": true, "saddles_on_the_way": 2, "film's_change": {"furthest_move": "Cl by 3.03 Å", "move_over_0.5_Å": "1 Cl, 1 O and 3 Zn", "bonds_broken": "3 Zn–O", "bonds_made": "3 Zn–O"}, "saddle": {"its_unstable_mode_moves_most": "Cl", "its_anions": [{"atom": "Cl", "its_metals_(and_how_many_O_each_has)": "Zn at 2.30 Å (3 O), Zn at 2.35 Å (3 O)", "Bader_charge_e": -0.67}], "atoms_within_3.5_Å_of_the_moving_Cl_xyz": "Cl 0.00 0.00 0.00; Zn 1.21 0.29 -1.93; Zn -0.53 -0.52 2.23; O -2.61 -0.58 -0.74; Zn -1.67 -2.29 -0.79; Zn 1.80 -2.17 -0.83; O 2.79 -0.43 -0.84; O 1.51 2.11 -1.45; O 1.26 -0.41 2.68; O -1.65 1.13 2.30; O 0.11 -3.11 -0.55; In -2.99 0.47 0.92; O -0.49 3.34 0.12; Zn -0.20 2.92 -1.70; Zn 1.46 3.03 0.39; Zn 1.73 1.38 2.57", "imaginary_wavenumber_cm⁻¹": 68}, "end": {"it_is": "a chloride ion", "its_anions": [{"atom": "Cl", "its_metals_(and_how_many_O_each_has)": "Zn at 2.34 Å (3 O), Zn at 2.42 Å (3 O), Zn at 2.47 Å (3 O), In at 2.77 Å (4 O)", "Bader_charge_e": -0.67}]}, "end_over_the_start_eV": {"r²SCAN": 0.08, "HSE06": 0.11, "DD-PBE0": 0.11, "HISS": 0.17, "HSE06, relaxed": 0.11}, "barrier_eV": {"r²SCAN": 2.71, "HSE06": 2.74, "DD-PBE0": 2.74, "HISS": 2.7, "HSE06, relaxed": 2.74}, "barrier's_range_across_methods": {"eV": 0.04, "percent_of_their_mean": 2}, "zero-point_change_eV": 0.05, "other_saddles_that_slow_it": [{"over_r²SCAN's_highest_eV": {"r²SCAN": -0.02, "HSE06": -0.02, "DD-PBE0": -0.01, "HISS": 0.1}, "imaginary_wavenumber_cm⁻¹": 121, "zero-point_change_eV": 0.0, "prefactor_THz": {"100 °C": 44.0, "250 °C": 52.0, "400 °C": 56.0}}], "rates": {"100 °C": {"prefactor_THz": 6.8, "log10_of_the_rate_per_second": {"r²SCAN": -23.8, "HSE06": -24.2, "DD-PBE0": -24.2, "HISS": -24.2, "HSE06, relaxed": -24.2}, "range_in_decades": 0.4}, "250 °C": {"prefactor_THz": 9.9, "log10_of_the_rate_per_second": {"r²SCAN": -13.2, "HSE06": -13.5, "DD-PBE0": -13.4, "HISS": -13.4, "HSE06, relaxed": -13.4}, "range_in_decades": 0.3}, "400 °C": {"prefactor_THz": 12.0, "log10_of_the_rate_per_second": {"r²SCAN": -7.3, "HSE06": -7.5, "DD-PBE0": -7.5, "HISS": -7.5, "HSE06, relaxed": -7.5}, "range_in_decades": 0.2}}, "notes": ["Its rates count the other saddle given too, while the barrier and the prefactor beside them are those of r²SCAN's highest alone. A height over it is from single points at both saddles, as the search left them, with spin tested only at a narrow gap. Relaxed HSE06 takes HSE06's."]}], "barriers_of_the_other_hops_that_were_found,_in_r²SCAN_at_the_lower_cutoff_eV": [2.85, 3.42, 3.49], "notes": ["r²SCAN's search also met a minimum 0.21 eV under the start, with the defect 3.2 Å away and 7 of the atoms moved by over 0.5 Å."]}], "note_on_the_runs": "A run of rough relaxations has up to four, with the time of all and the steps of the longest.", "run_times": ["rough r²SCAN relaxations of a search, in our DFT code, 5 runs (150 atoms): 406 to 671 s each on 4 vCPUs (AMD EPYC).", "rough r²SCAN bands, with their saddles and descents, in our DFT code, 20 runs (150 atoms): 150 to 2,835 s each on 4 vCPUs (AMD EPYC, AMD EPYC 9755, Intel Xeon).", "r²SCAN saddle search and single point, in our DFT code (150 atoms): 276 s on 8 vCPUs (AMD EPYC 9755).", "single points in HSE06, DD-PBE0, HISS, with the search for lower states, in our DFT code, 2 runs (150 atoms): 39 to 45 s each on one H100.", "HSE06 saddle search and single point, in our DFT code (150 atoms): 23 s on one H100.", "r²SCAN relaxation and single point, in our DFT code (150 atoms): 174 s on 8 vCPUs (AMD EPYC 9755).", "HSE06 relaxation and single point, in our DFT code (150 atoms): 22 s on one H100.", "the whole cell's rough r²SCAN force constants, by finite differences, in our DFT code, 3 runs (150 atoms): 146 to 158 s each on one H100.", "single points in r²SCAN, HSE06, DD-PBE0, HISS, with the search for lower states, in our DFT code, 2 runs (150 atoms): 47 to 48 s each on one H100."]}